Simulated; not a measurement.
{"material": "Pn-3m Cu₂O(110) on Fm-3m GeTe(110)", "family": "junctions of semiconductors and insulators", "design": {"substrate": "GeTe Fm-3m", "film": "Cu2O", "fit": 1}, "method": "One abrupt interface between two stoichiometric slabs in vacuum, at 0 K, with the film strained to the substrate. Indices are on the axes of each space group's standard setting. Each crystal was relaxed beforehand in r²SCAN+rVV10 in VASP. The learned potential PET-MAD ranked its faces and endings, and with D3 chose the arrangement, and but for magnetic metals and some other magnets set the film's thinning and inner displacements and each slab's far face, which DFT holds as they are. r²SCAN+rVV10 in our DFT code (PAW, 480 eV, dipole correction) relaxed up to 6 Å on each side of the interface, and the same atoms of each slab alone, for up to three pairs of endings. The values are those of the pair with the highest work of separation less the cost of its two cuts, which is the potential's less what the bare slabs gain in DFT. That pair's bare film is then compared, by its shape, with a table, made once beforehand, of the substrates that this library's calculations relaxed for the same cut of its face. Here the most like of them lies clearly above the lowest in a cell that tiles this one, of those with no more paired anions. So the film is also started from that lowest slab, strained to fit, and relaxed and run in the same way as the search's. It ends 0.18 J/m² lower, so the work of separation, the film's bare levels and the dipole are that film's. The field that carries the film's band edges to the interface in the joined cell is still fitted with the search's own film. Band edges are those of the unstrained bulk crystals in HSE06, plus any spin–orbit shift, lined up by the atoms' potentials in each slab's middle, and followed to the interface along any field there. The spin–orbit shifts of GeTe are HSE06's own, on that build. They're how far the whole zone's edges move, against the mean potential, when the coupling is turned on. The spin–orbit shifts of Cu₂O are from r²SCAN in VASP.", "check_against_measurements": {"summary": "The valence offsets were compared with published measurements on 103 pairs, whatever face was measured, and the conduction offsets on 40, many of them derived from measured gaps. They were 0.91 and 0.93 eV off (root mean square). Half of the valence offsets were within 0.38 eV, but 19 missed by over 1 eV, and the worst by 3.9 eV. Sorted afterwards, those with a face that is said to be made neutral by a partly filled plane, or with a warning of a field, did no better than predicting no change, and those with a gap of over 6 eV were about 1.2 eV off. The work and the dipole are unchecked. About a fifth of the library was added after this comparison: most of its magnets, ordered alloys and semimetals, every crystal of over 24 atoms, and those with Pr, Nd or a noble gas.", "properties": {"valence offset": {"bar": "missed, with a mean error in a change of 0.92 eV, against a bar of 0.35 and 1.76 for predicting no change", "least_change_taken_as_resolved": "0.95 eV"}, "conduction offset": {"bar": "missed, with a mean error in a change of 0.70 eV, against a bar of 0.35 and 1.42 for predicting no change", "least_change_taken_as_resolved": "0.95 eV"}}}, "known_limit": "Our DFT code often warns that a k-mesh, which is shifted off Γ, lacks the crystal's symmetry. For 107 bulk crystals with that warning, the HSE06 gaps were within 0.1 eV of VASP's. Its effect on the slabs is untested.", "warnings": ["Nothing tests how far the two crystals would react in time, or whether this interface could be grown. Other faces, endings or oxygen contents can give very different values."], "caution": "Some of these results are doubtful; see the notes after them.", "substrate": {"formula": "GeTe", "space_group": "Fm-3m", "lattice_lengths_A": [5.945, 5.945, 5.945], "face": "(110)", "cells_in_the_ending": 1, "outer_planes_before_relaxing": "GeTe, GeTe at 2.1 Å", "on_the_relaxed_bare_face": "each element's outermost atom lies at a depth of 0.0 Å for Te and 0.3 Å for Ge", "hse06_gap_eV": 0.26, "r2scan_rvv10_gap_without_spin_orbit_coupling_eV": 0.12, "spin_orbit_coupling_included": true, "bare_ionisation_energy_eV": 4.57, "bare_electron_affinity_eV": 4.3}, "film": {"formula": "Cu2O", "space_group": "Pn-3m", "lattice_lengths_A": [4.24, 4.24, 4.24], "face": "(110)", "cells_in_the_ending": 1, "outer_planes_before_relaxing": "Cu, Cu₂O₂ at 1.5 Å, Cu₂ at 3.0 Å (the cut goes through a plane of Cu₂, and leaves it partly filled, with Cu)", "on_the_relaxed_bare_face": "each element's outermost atom lies at a depth of 0.0 Å for Cu and 0.5 Å for O", "note": "The lattice lengths are the unstrained crystal's, and the bare levels the strained film's.", "hse06_gap_eV": 1.95, "r2scan_rvv10_gap_without_spin_orbit_coupling_eV": 0.79, "spin_orbit_coupling_included": true, "bare_ionisation_energy_eV": 5.28, "bare_electron_affinity_eV": 3.33}, "fit": "1 cell of Cu₂O(110) on 1 of GeTe(110), with [001] along [1-10], in 25.0 Å² and 70 atoms; the film is strained by −0.9% and −0.9% in the plane and +1.5% along its normal", "values": {"valence_offset_eV": -0.6, "conduction_offset_eV": 1.09, "work_of_separation_J_per_m2": null, "shortest_distance_across_A": 2.36, "interface_dipole_eV": 0.11, "alignment": "straddling (type I), with the lower conduction edge in GeTe and the higher valence edge in GeTe"}, "standard_errors": {}, "definitions": {"valence_offset_eV": "The film's valence edge less the substrate's.", "conduction_offset_eV": "The film's conduction edge less the substrate's.", "work_of_separation_J_per_m2": "The energy to part the interface into two relaxed slabs, with the film still strained.", "shortest_distance_across_A": "The shortest distance between an atom of the substrate and one of the film.", "interface_dipole_eV": "How far joining raises the film's levels against the substrate's, from where a common vacuum level puts them."}, "search": ["GeTe ends, before relaxing and in one cell of its face, in GeTe, GeTe at 2.1 Å", "Cu₂O ends, before relaxing and in one cell of its face, in Cu, Cu₂O₂ at 1.5 Å, Cu₂ at 3.0 Å (the cut goes through a plane of Cu₂, and leaves it partly filled, with Cu)"], "other_endings": [], "bonding": "shortest distance across 2.36 Å (Cu–Ge, the film's atom first); contacts within 1.17 times their covalent radii and 0.7 Å of both atoms' shortest: Cu–Ge 4.0 per nm² at 2.36 Å, Cu–Te 4.0 per nm² at 2.52 Å", "structure": {"cell_A": [[4.204, 0.0, 0.0], [0.0, 5.945, 0.0], [0.0, 0.0, 60.48]], "symbols": "Ge Te Ge Te Ge Te Ge Te Ge Te Ge Te Ge Te Ge Te Ge Te Ge Te Ge Te Cu Cu Cu O O Cu Cu Cu Cu O O Cu Cu Cu Cu O O Cu Cu Cu Cu O O Cu Cu Cu Cu O O Cu Cu Cu Cu O O Cu Cu Cu Cu O O Cu Cu Cu Cu O O Cu", "substrate_atoms": 22, "positions_from_the_learned_potential_A": [[0.0, 0.17, 7.61], [0.0, 2.89, 7.32], [2.11, 3.04, 9.21], [2.1, 5.88, 9.45], [0.0, 0.19, 11.73], [4.2, 2.92, 11.65], [2.1, 2.97, 13.69], [2.1, 0.0, 13.69], [0.0, 0.0, 15.79], [0.0, 2.97, 15.79], [2.1, 2.97, 17.89], [2.1, 0.0, 17.89], [0.0, 0.0, 19.99], [0.0, 2.97, 19.99], [2.1, 2.97, 22.09], [2.1, 0.0, 22.09], [0.01, 5.79, 24.08], [0.0, 3.05, 24.14], [2.16, 2.96, 26.36], [2.08, 0.14, 26.52], [4.19, 5.79, 28.38], [0.04, 3.14, 28.28], [3.89, 4.43, 53.16], [1.2, 2.84, 52.31], [1.2, 0.07, 52.31], [2.13, 4.43, 52.49], [0.06, 1.46, 52.44], [3.19, 1.46, 50.97], [2.98, 4.43, 50.82], [1.07, 5.9, 49.43], [1.06, 2.96, 49.42], [2.12, 1.46, 49.46], [4.16, 4.43, 49.4], [3.11, 4.43, 47.92], [3.11, 1.46, 47.92], [1.01, 2.94, 46.4], [1.01, 5.92, 46.4], [2.08, 4.43, 46.4], [4.14, 1.46, 46.4], [3.11, 1.46, 44.88], [3.11, 4.43, 44.88], [1.01, 5.91, 43.36], [1.01, 2.94, 43.36], [2.08, 1.46, 43.36], [4.14, 4.43, 43.36], [3.11, 4.43, 41.84], [3.11, 1.46, 41.84], [1.01, 2.94, 40.32], [1.01, 5.92, 40.31], [2.08, 4.43, 40.31], [4.14, 1.46, 40.31], [3.11, 1.46, 38.79], [3.11, 4.43, 38.79], [1.01, 5.91, 37.27], [1.01, 2.94, 37.27], [2.08, 1.46, 37.27], [4.14, 4.43, 37.27], [3.11, 4.43, 35.75], [3.11, 1.46, 35.75], [1.02, 2.93, 34.24], [1.01, 5.91, 34.26], [2.08, 4.42, 34.25], [4.15, 1.45, 34.25], [3.1, 1.44, 32.74], [3.14, 4.44, 32.75], [1.04, 5.9, 31.31], [1.05, 2.96, 31.37], [2.11, 1.46, 31.2], [4.19, 4.43, 31.29], [3.6, 1.43, 30.01]], "relaxed_positions_A": [[0.0, 0.17, 7.61], [0.0, 2.89, 7.32], [2.11, 3.04, 9.21], [2.1, 5.88, 9.45], [0.0, 0.19, 11.73], [4.2, 2.92, 11.65], [2.1, 2.97, 13.69], [2.1, 0.0, 13.69], [0.0, 0.0, 15.79], [0.0, 2.97, 15.79], [2.1, 2.97, 17.89], [2.1, 0.0, 17.89], [0.0, 0.0, 19.99], [0.0, 2.97, 19.99], [2.1, 2.97, 22.09], [2.1, 0.0, 22.09], [0.01, 5.79, 24.11], [-0.0, 3.02, 24.15], [2.15, 2.88, 26.36], [2.07, 0.06, 26.42], [4.18, 5.74, 28.35], [0.03, 3.08, 28.27], [3.9, 4.42, 53.15], [1.22, 2.83, 52.3], [1.22, 0.06, 52.3], [2.14, 4.42, 52.48], [0.08, 1.45, 52.43], [3.21, 1.45, 50.97], [3.0, 4.42, 50.81], [1.08, 5.89, 49.42], [1.08, 2.95, 49.41], [2.14, 1.45, 49.45], [4.18, 4.42, 49.4], [3.13, 4.42, 47.91], [3.13, 1.45, 47.91], [1.03, 2.93, 46.39], [1.03, 5.91, 46.39], [2.1, 4.42, 46.39], [4.16, 1.45, 46.39], [3.13, 1.45, 44.87], [3.13, 4.42, 44.87], [1.03, 5.9, 43.35], [1.03, 2.94, 43.35], [2.1, 1.45, 43.35], [4.16, 4.42, 43.35], [3.13, 4.42, 41.83], [3.13, 1.45, 41.83], [1.03, 2.93, 40.31], [1.03, 5.91, 40.31], [2.1, 4.42, 40.31], [4.16, 1.45, 40.31], [3.13, 1.45, 38.78], [3.13, 4.42, 38.79], [1.03, 5.9, 37.26], [1.03, 2.94, 37.26], [2.1, 1.45, 37.26], [4.16, 4.42, 37.26], [3.13, 4.42, 35.74], [3.13, 1.45, 35.74], [1.04, 2.93, 34.22], [1.04, 5.9, 34.24], [2.11, 4.42, 34.22], [4.17, 1.44, 34.24], [3.1, 1.42, 32.74], [3.18, 4.42, 32.72], [1.05, 5.85, 31.24], [1.05, 2.9, 31.36], [2.11, 1.4, 31.19], [4.2, 4.39, 31.23], [3.62, 1.37, 30.02]], "largest_force_eV_per_A": 0.042}, "notes_on_the_results": {"warnings": ["Spin–orbit coupling may close or invert GeTe's gap, so its edges may be out by a few tenths of an eV.", "Cu₂O's bare levels, and so the dipole, are those of its partly filled plane, and may be far from a real surface's. So may the line-up, where the crystals hardly bond.", "Alone, the slab of Cu₂O has rearranged, moving an atom of Cu by 1.8 Å. Its bare levels are that slab's, and the work is measured against it.", "The joined cell is the search's own, and wasn't started again from the lower bare film, so it may not be the lowest. A lower one would have a higher work, and could have another line-up and dipole.", "The comparison with measurements had each search's own bare slabs and joined cell, so it doesn't test a work that is found this way.", "The comparison with measurements had no search of the whole zone, and took every spin–orbit shift from r²SCAN, so it doesn't test how the edges of GeTe are found here."], "why_null": "Values of work_of_separation_J_per_m2 that aren't known to be sound are left out."}, "run_times": ["structure search with the learned potential PET-MAD and D3 (70 atoms): 161 s on 16 vCPUs (Intel Xeon).", "r²SCAN+rVV10 potentials and edges of a bulk crystal in our DFT code, 2 runs (2 to 6 atoms): 3 to 6 s each on 16 vCPUs (AMD EPYC).", "HSE06 band edges of a bulk crystal in our DFT code, 2 runs (2 to 6 atoms): 5 to 9 s each on 16 vCPUs (AMD EPYC).", "r²SCAN+rVV10 relaxation of a slab in our DFT code, 3 runs (22 to 70 atoms): 30 to 190 s each on 16 vCPUs (AMD EPYC).", "r²SCAN+rVV10 single point of a slab in our DFT code, 3 runs (22 to 70 atoms): 20 to 125 s each on 16 vCPUs (AMD EPYC, Intel Xeon).", "r²SCAN+rVV10 relaxation of the film that starts from the table's slab in our DFT code (48 atoms): 269 s on 16 vCPUs (Intel Xeon).", "r²SCAN+rVV10 single point of the film that starts from the table's slab in our DFT code (48 atoms): 30 s on 16 vCPUs (Intel Xeon).", "HSE06 band edges of GeTe, at listed points and over the zone, in our DFT code (2 atoms): 10 s on 16 vCPUs (AMD EPYC).", "HSE06 band edges of GeTe over the zone, without and with spin–orbit coupling, each started from r²SCAN, in our DFT code (2 atoms): 27 s on 16 vCPUs (Intel Xeon).", "HSE06 band edges of Cu₂O, at listed points and over the zone, in our DFT code (6 atoms): 9 s on 16 vCPUs (AMD EPYC)."]}